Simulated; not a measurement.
{"material": "P6₃mc CuI(10-10) on I4/mmm Sm₂O₂Te(102)", "family": "junctions of semiconductors and insulators", "design": {"substrate": "Sm2O2Te", "film": "CuI P6_3mc", "fit": 1}, "method": "One abrupt interface between two stoichiometric slabs in vacuum, at 0 K, with the film strained to the substrate. Indices are on the axes of each space group's standard setting. Each crystal was relaxed beforehand in r²SCAN+rVV10 in VASP. The learned potential PET-MAD ranked its faces and endings, and with D3 chose the arrangement, and but for magnetic metals and some other magnets set the film's thinning and inner displacements and each slab's far face, which DFT holds as they are. r²SCAN+rVV10 in our DFT code (PAW, 480 eV, dipole correction) relaxed up to 6 Å on each side of the interface, and the same atoms of each slab alone, for up to three pairs of endings. The values are those of the pair with the highest work of separation less the cost of its two cuts, which is the potential's less what the bare slabs gain in DFT. Band edges are those of the unstrained bulk crystals in HSE06, plus any spin–orbit shift from r²SCAN in VASP, lined up by the atoms' potentials in each slab's middle, and followed to the interface along any field there.", "check_against_measurements": {"summary": "The valence offsets were compared with published measurements on 103 pairs, whatever face was measured, and the conduction offsets on 40, many of them derived from measured gaps. They were 0.91 and 0.93 eV off (root mean square). Half of the valence offsets were within 0.38 eV, but 19 missed by over 1 eV, and the worst by 3.9 eV. Sorted afterwards, those with a face that is said to be made neutral by a partly filled plane, or with a warning of a field, did no better than predicting no change, and those with a gap of over 6 eV were about 1.2 eV off. The work and the dipole are unchecked. About a fifth of the library was added after this comparison: most of its magnets, ordered alloys and semimetals, every crystal of over 24 atoms, and those with Pr, Nd or a noble gas.", "properties": {"valence offset": {"bar": "missed, with a mean error in a change of 0.92 eV, against a bar of 0.35 and 1.76 for predicting no change", "least_change_taken_as_resolved": "0.95 eV"}, "conduction offset": {"bar": "missed, with a mean error in a change of 0.70 eV, against a bar of 0.35 and 1.42 for predicting no change", "least_change_taken_as_resolved": "0.95 eV"}}}, "known_limit": "Where our DFT code holds a lanthanide's 4f shell in the core, it uses pslibrary's PAW files with an added f projector. That projector was set by agreement with VASP, so a repeat in VASP isn't wholly independent.", "warnings": ["The 4f electrons of Sm are held in the core, as for a trivalent atom, by pslibrary's PAW files with an added f projector that was set by agreement with VASP.", "Nothing tests how far the two crystals would react in time, or whether this interface could be grown. Other faces, endings or oxygen contents can give very different values."], "caution": "Some of these results are doubtful; see the notes after them.", "substrate": {"formula": "Sm2O2Te", "space_group": "I4/mmm", "lattice_lengths_A": [3.991, 3.991, 12.676], "face": "(102)", "cells_in_the_ending": 1, "outer_planes_before_relaxing": "Sm, O₂Te at 0.6 Å, Sm at 1.2 Å, Sm at 1.7 Å", "on_the_relaxed_bare_face": "each element's outermost atom lies at a depth of 0.0 Å for Sm, 0.3 Å for O and 0.4 Å for Te", "hse06_gap_eV": 2.03, "r2scan_rvv10_gap_without_spin_orbit_coupling_eV": 1.81, "spin_orbit_coupling_included": true, "bare_ionisation_energy_eV": 3.87, "bare_electron_affinity_eV": 1.85}, "film": {"formula": "CuI", "space_group": "P6_3mc", "lattice_lengths_A": [4.216, 4.216, 6.964], "face": "(10-10)", "cells_in_the_ending": 1, "outer_planes_before_relaxing": "CuI, CuI at 1.2 Å", "on_the_relaxed_bare_face": "each element's outermost atom lies at a depth of 0.0 Å for I and 1.0 Å for Cu", "note": "The lattice lengths are the unstrained crystal's, and the bare levels the strained film's.", "hse06_gap_eV": 2.59, "r2scan_rvv10_gap_without_spin_orbit_coupling_eV": 1.72, "spin_orbit_coupling_included": true, "bare_ionisation_energy_eV": 5.56, "bare_electron_affinity_eV": 2.96}, "fit": "4 cells of CuI(10-10) on 2 of Sm₂O₂Te(102), with [1-21-3] along [010], in 119.6 Å² and 190 atoms; the film is strained by +4.5% and −2.5% in the plane and −0.7% along its normal", "values": {"valence_offset_eV": -0.45, "conduction_offset_eV": 0.12, "work_of_separation_J_per_m2": 0.55, "shortest_distance_across_A": 1.9, "interface_dipole_eV": 1.24, "alignment": "between types I and II, as the two conduction edges are nearly level"}, "standard_errors": {}, "definitions": {"valence_offset_eV": "The film's valence edge less the substrate's.", "conduction_offset_eV": "The film's conduction edge less the substrate's.", "work_of_separation_J_per_m2": "The energy to part the interface into two relaxed slabs, with the film still strained.", "shortest_distance_across_A": "The shortest distance between an atom of the substrate and one of the film.", "interface_dipole_eV": "How far joining raises the film's levels against the substrate's, from where a common vacuum level puts them."}, "search": ["the learned potential PET-MAD, with D3's dispersion, relaxed 32 placings, and has a work of separation of 0.54 J/m² for this one", "Sm₂O₂Te ends, before relaxing and in one cell of its face, in Sm, O₂Te at 0.6 Å, Sm at 1.2 Å, Sm at 1.7 Å", "CuI ends, before relaxing and in one cell of its face, in CuI, CuI at 1.2 Å", "the potential has no spin, and was given Y in place of Sm"], "other_endings": [], "bonding": "shortest distance across 1.90 Å (Cu–O, the film's atom first); contacts within 1.17 times their covalent radii and 0.7 Å of both atoms' shortest: Cu–O 1.7 per nm² at 1.90–1.92 Å, Cu–Te 1.7 per nm² at 2.55–2.59 Å, Cu–Sm 1.7 per nm² at 3.13–3.82 Å, I–Sm 5.9 per nm² at 3.30–3.75 Å", "structure": {"cell_A": [[7.983, 0.0, 0.0], [0.0, 14.98, 0.0], [0.0, 0.0, 48.0]], "symbols": "Sm O O Te Sm Sm O O Te Sm Sm O O Te Sm Sm O O Te Sm Sm O O Te Sm Sm O O Te Sm Sm O O Te Sm Sm O O Te Sm Sm O O Te Sm Sm O O Te Sm Sm O O Te Sm Sm O O Te Sm Sm O O Te Sm Sm O O Te Sm Sm O O Te Sm Sm O O Te Sm Sm O O Te Sm Sm O O Te Sm Sm O O Te Sm Sm O O Te Sm Sm O O Te Sm Sm O O Te Sm Cu I Cu I Cu I Cu I Cu I Cu I Cu I Cu I Cu I Cu I Cu I Cu I Cu I Cu I Cu I Cu I Cu I Cu I Cu I Cu I Cu I Cu I Cu I Cu I Cu I Cu I Cu I Cu I Cu I Cu I Cu I Cu I Cu I Cu I Cu I Cu I Cu I Cu I Cu I Cu I", "substrate_atoms": 110, "positions_from_the_learned_potential_A": [[1.99, 13.08, 6.51], [0.0, 6.77, 7.0], [7.98, 13.97, 6.76], [7.97, 10.53, 6.86], [1.99, 7.65, 7.53], [0.0, 4.84, 8.12], [1.99, 13.32, 8.58], [2.0, 5.76, 8.6], [1.98, 2.16, 8.49], [3.99, 14.25, 9.01], [1.99, 11.31, 9.61], [0.0, 4.83, 10.27], [7.98, 12.27, 10.15], [0.01, 8.51, 10.15], [1.99, 5.68, 10.85], [7.98, 2.78, 11.22], [2.0, 11.19, 11.77], [2.0, 3.7, 11.77], [2.0, 14.93, 11.77], [3.99, 12.15, 12.38], [2.0, 9.16, 12.85], [0.0, 2.64, 13.46], [-0.0, 10.13, 13.46], [0.0, 6.38, 13.46], [2.0, 3.6, 14.07], [0.0, 0.61, 14.54], [2.0, 9.06, 15.15], [2.0, 1.57, 15.15], [2.0, 12.81, 15.15], [3.99, 10.02, 15.75], [2.0, 7.04, 16.23], [0.0, 0.51, 16.84], [-0.0, 8.0, 16.84], [-0.0, 4.25, 16.84], [2.0, 1.47, 17.44], [0.0, 13.46, 17.92], [2.0, 6.94, 18.53], [2.0, 14.43, 18.53], [2.0, 10.68, 18.53], [4.0, 7.87, 19.07], [2.02, 4.98, 19.53], [7.95, 13.31, 20.15], [0.03, 5.83, 20.08], [0.32, 2.14, 20.16], [1.95, 14.23, 20.67], [7.95, 11.33, 21.31], [2.06, 4.93, 21.8], [1.92, 12.3, 21.79], [1.99, 8.48, 21.87], [4.03, 5.87, 22.25], [1.96, 3.0, 22.82], [3.91, 11.61, 23.49], [7.98, 3.81, 23.23], [7.53, 0.06, 23.43], [2.02, 12.5, 23.93], [5.98, 13.08, 6.51], [3.99, 6.77, 7.0], [3.99, 13.97, 6.76], [3.98, 10.53, 6.86], [5.98, 7.65, 7.53], [3.99, 4.84, 8.12], [5.98, 13.32, 8.58], [5.99, 5.76, 8.6], [5.98, 2.16, 8.49], [7.98, 14.25, 9.01], [5.98, 11.31, 9.61], [3.99, 4.83, 10.27], [3.99, 12.27, 10.15], [4.01, 8.51, 10.15], [5.99, 5.68, 10.85], [3.99, 2.78, 11.22], [5.99, 11.19, 11.77], [5.99, 3.7, 11.77], [5.99, 14.93, 11.77], [7.98, 12.15, 12.38], [5.99, 9.16, 12.85], [3.99, 2.64, 13.46], [3.99, 10.13, 13.46], [3.99, 6.38, 13.46], [5.99, 3.6, 14.07], [3.99, 0.61, 14.54], [5.99, 9.06, 15.15], [5.99, 1.57, 15.15], [5.99, 12.81, 15.15], [7.98, 10.02, 15.75], [5.99, 7.04, 16.23], [3.99, 0.51, 16.84], [3.99, 8.0, 16.84], [3.99, 4.25, 16.84], [5.99, 1.47, 17.44], [3.99, 13.46, 17.92], [5.99, 6.94, 18.53], [5.99, 14.43, 18.53], [5.99, 10.68, 18.53], [0.01, 7.86, 19.08], [6.0, 4.99, 19.5], [3.96, 13.3, 20.14], [4.01, 5.85, 20.08], [4.31, 2.2, 20.09], [5.94, 14.22, 20.71], [3.94, 11.33, 21.32], [6.01, 4.95, 21.75], [5.96, 12.24, 21.8], [6.0, 8.48, 21.78], [0.03, 5.83, 22.27], [6.06, 2.98, 22.67], [0.0, 11.5, 23.6], [4.07, 3.85, 23.41], [3.54, 0.21, 23.14], [5.91, 12.33, 23.97], [5.22, 7.52, 40.26], [1.7, 9.66, 41.49], [2.11, 7.47, 40.23], [7.59, 6.28, 40.26], [6.93, 5.26, 38.0], [2.7, 7.66, 37.73], [0.84, 9.06, 36.6], [6.64, 7.63, 36.59], [7.83, 3.44, 34.16], [3.65, 5.76, 34.17], [1.84, 7.19, 32.98], [7.64, 5.76, 32.96], [6.83, 5.32, 30.53], [2.65, 7.63, 30.55], [0.9, 9.0, 29.22], [6.66, 7.65, 29.39], [7.89, 3.64, 26.92], [3.87, 5.72, 26.78], [1.77, 7.09, 27.36], [7.91, 5.98, 25.81], [7.21, 3.78, 40.26], [3.7, 5.91, 41.49], [4.11, 3.72, 40.23], [1.6, 2.54, 40.26], [0.94, 1.52, 38.0], [4.69, 3.91, 37.73], [2.83, 5.31, 36.6], [0.66, 3.88, 36.59], [1.84, 14.68, 34.16], [5.65, 2.01, 34.17], [3.83, 3.44, 32.98], [1.65, 2.01, 32.96], [0.84, 1.57, 30.53], [4.65, 3.88, 30.55], [2.84, 5.41, 29.14], [0.69, 3.93, 29.39], [1.75, 14.81, 26.9], [5.79, 2.11, 26.92], [4.31, 3.11, 25.15], [1.82, 2.21, 25.95], [1.22, 0.03, 40.26], [5.69, 2.17, 41.49], [6.1, 14.96, 40.23], [3.6, 13.77, 40.26], [2.93, 12.75, 38.0], [6.69, 0.17, 37.73], [4.83, 1.57, 36.6], [2.65, 0.14, 36.59], [3.83, 10.93, 34.16], [7.64, 13.25, 34.17], [5.83, 14.68, 32.98], [3.65, 13.25, 32.96], [2.84, 12.81, 30.53], [6.64, 0.14, 30.55], [4.81, 1.57, 29.38], [2.64, 0.17, 29.4], [4.11, 10.89, 27.05], [7.79, 13.16, 26.89], [5.46, 0.72, 24.74], [3.97, 13.38, 26.37], [3.22, 11.27, 40.26], [7.69, 13.4, 41.49], [0.11, 11.21, 40.23], [5.59, 10.03, 40.26], [4.93, 9.01, 38.0], [0.7, 11.4, 37.73], [6.83, 12.8, 36.6], [4.65, 11.37, 36.59], [5.83, 7.19, 34.16], [1.65, 9.5, 34.17], [7.82, 10.93, 32.98], [5.64, 9.5, 32.96], [4.83, 9.06, 30.53], [0.66, 11.37, 30.55], [6.91, 12.84, 29.3], [4.73, 11.38, 29.49], [5.93, 7.2, 26.96], [1.81, 9.62, 26.85], [0.16, 10.3, 25.09], [5.72, 9.46, 25.7]], "relaxed_positions_A": [[1.99, 13.08, 6.51], [0.0, 6.77, 7.0], [7.98, 13.97, 6.76], [7.97, 10.53, 6.86], [1.99, 7.65, 7.53], [0.0, 4.84, 8.12], [1.99, 13.32, 8.58], [2.0, 5.76, 8.6], [1.98, 2.16, 8.49], [3.99, 14.25, 9.01], [1.99, 11.31, 9.61], [0.0, 4.83, 10.27], [7.98, 12.27, 10.15], [0.01, 8.51, 10.15], [1.99, 5.68, 10.85], [7.98, 2.78, 11.22], [2.0, 11.19, 11.77], [2.0, 3.7, 11.77], [2.0, 14.93, 11.77], [3.99, 12.15, 12.38], [2.0, 9.16, 12.85], [0.0, 2.64, 13.46], [0.0, 10.13, 13.46], [0.0, 6.38, 13.46], [2.0, 3.6, 14.07], [0.0, 0.61, 14.54], [2.0, 9.06, 15.15], [2.0, 1.57, 15.15], [2.0, 12.81, 15.15], [3.99, 10.02, 15.75], [2.0, 7.04, 16.23], [0.0, 0.51, 16.84], [0.0, 8.0, 16.84], [0.0, 4.25, 16.84], [2.0, 1.47, 17.44], [0.0, 13.46, 17.92], [2.0, 6.94, 18.53], [2.0, 14.43, 18.53], [2.0, 10.68, 18.53], [3.99, 7.93, 19.14], [2.01, 4.93, 19.58], [7.97, 13.3, 20.22], [0.02, 5.85, 20.19], [0.08, 2.14, 20.22], [1.97, 14.3, 20.78], [7.97, 11.28, 21.42], [2.04, 4.89, 21.92], [1.94, 12.33, 21.95], [2.0, 8.52, 21.98], [4.01, 5.89, 22.42], [1.96, 2.89, 22.98], [3.94, 11.53, 23.67], [7.97, 3.8, 23.43], [7.81, 0.07, 23.56], [2.02, 12.46, 24.17], [5.98, 13.08, 6.51], [3.99, 6.77, 7.0], [3.99, 13.97, 6.76], [3.98, 10.53, 6.86], [5.98, 7.65, 7.53], [3.99, 4.84, 8.12], [5.98, 13.32, 8.58], [5.99, 5.76, 8.6], [5.98, 2.16, 8.49], [7.98, 14.25, 9.01], [5.98, 11.31, 9.61], [3.99, 4.83, 10.27], [3.99, 12.27, 10.15], [4.01, 8.51, 10.15], [5.99, 5.68, 10.85], [3.99, 2.78, 11.22], [5.99, 11.19, 11.77], [5.99, 3.7, 11.77], [5.99, 14.93, 11.77], [7.98, 12.15, 12.38], [5.99, 9.16, 12.85], [3.99, 2.64, 13.46], [3.99, 10.13, 13.46], [3.99, 6.38, 13.46], [5.99, 3.6, 14.07], [3.99, 0.61, 14.54], [5.99, 9.06, 15.15], [5.99, 1.57, 15.15], [5.99, 12.81, 15.15], [7.98, 10.02, 15.75], [5.99, 7.04, 16.23], [3.99, 0.51, 16.84], [3.99, 8.0, 16.84], [3.99, 4.25, 16.84], [5.99, 1.47, 17.44], [3.99, 13.46, 17.92], [5.99, 6.94, 18.53], [5.99, 14.43, 18.53], [5.99, 10.68, 18.53], [0.0, 7.92, 19.15], [5.99, 4.94, 19.56], [3.97, 13.31, 20.23], [3.99, 5.88, 20.19], [4.05, 2.19, 20.16], [5.97, 14.28, 20.8], [3.96, 11.28, 21.43], [5.98, 4.92, 21.87], [5.99, 12.28, 21.95], [5.99, 8.52, 21.88], [0.01, 5.86, 22.44], [6.04, 2.89, 22.82], [0.01, 11.41, 23.79], [4.05, 3.82, 23.63], [3.87, 0.15, 23.35], [5.92, 12.37, 24.17], [5.26, 7.54, 40.49], [1.75, 9.68, 41.73], [2.16, 7.48, 40.46], [7.63, 6.3, 40.5], [6.97, 5.28, 38.24], [2.74, 7.68, 37.96], [0.89, 9.08, 36.84], [6.69, 7.65, 36.82], [7.87, 3.46, 34.39], [3.7, 5.78, 34.41], [1.88, 7.21, 33.21], [7.69, 5.78, 33.2], [6.87, 5.33, 30.77], [2.7, 7.65, 30.78], [0.94, 9.04, 29.46], [6.72, 7.67, 29.63], [7.98, 3.66, 27.14], [3.91, 5.7, 27.04], [1.83, 7.09, 27.39], [7.91, 5.97, 26.01], [7.26, 3.8, 40.49], [3.74, 5.93, 41.73], [4.15, 3.74, 40.46], [1.65, 2.56, 40.5], [0.98, 1.53, 38.24], [4.74, 3.93, 37.96], [2.88, 5.33, 36.84], [0.7, 3.9, 36.82], [1.89, 14.7, 34.39], [5.69, 2.03, 34.41], [3.88, 3.46, 33.21], [1.7, 2.03, 33.2], [0.89, 1.59, 30.77], [4.69, 3.9, 30.78], [2.88, 5.44, 29.39], [0.74, 3.95, 29.63], [1.83, 14.78, 27.2], [5.88, 2.13, 27.13], [4.31, 2.92, 25.31], [1.9, 2.17, 26.22], [1.27, 0.05, 40.49], [5.74, 2.19, 41.73], [6.15, 14.97, 40.46], [3.64, 13.79, 40.5], [2.98, 12.77, 38.24], [6.73, 0.19, 37.96], [4.88, 1.59, 36.84], [2.7, 0.16, 36.82], [3.88, 10.95, 34.39], [7.69, 13.27, 34.41], [5.88, 14.7, 33.21], [3.7, 13.27, 33.2], [2.88, 12.82, 30.77], [6.69, 0.16, 30.78], [4.89, 1.6, 29.57], [2.71, 0.2, 29.67], [4.07, 10.89, 27.28], [7.81, 13.21, 27.12], [5.74, 0.67, 25.0], [3.99, 13.38, 26.64], [3.27, 11.29, 40.49], [7.74, 13.42, 41.73], [0.16, 11.23, 40.46], [5.64, 10.05, 40.5], [4.98, 9.02, 38.24], [0.75, 11.42, 37.96], [6.87, 12.82, 36.84], [4.69, 11.39, 36.82], [5.88, 7.21, 34.39], [1.7, 9.52, 34.41], [7.87, 10.95, 33.21], [5.69, 9.52, 33.2], [4.88, 9.08, 30.77], [0.7, 11.39, 30.78], [6.94, 12.84, 29.53], [4.76, 11.39, 29.73], [5.97, 7.2, 27.22], [1.77, 9.62, 27.05], [0.07, 10.24, 25.28], [5.67, 9.42, 25.92]], "largest_force_eV_per_A": 0.044}, "notes_on_the_results": {"warnings": ["The joined cell has rearranged, moving an atom of Cu in CuI by 1.4 Å, and another search could end elsewhere.", "The crystals have begun to react or mix, and the values include that. These atoms have lost at least half of their shortest bonds to their own crystal, and are bonded to the other: 1 I of CuI (from Cu to Sm).", "Alone, the slab of CuI has rearranged, moving an atom of Cu by 2.3 Å. Its bare levels are that slab's, and the work is measured against it."]}, "run_times": ["structure search with the learned potential PET-MAD and D3 (190 atoms): 249 s on 16 vCPUs (AMD EPYC).", "r²SCAN+rVV10 potentials and edges of a bulk crystal in our DFT code, 2 runs (4 to 5 atoms): 6 to 14 s each on 16 vCPUs (AMD EPYC, Intel Xeon).", "HSE06 band edges of a bulk crystal in our DFT code (5 atoms): 119 s on 16 vCPUs (AMD EPYC).", "HSE06 band edges of a bulk crystal in our DFT code (4 atoms): 8 s on 16 vCPUs (AMD EPYC).", "r²SCAN+rVV10 relaxation of a slab in our DFT code, 3 runs (80 to 190 atoms): 166 to 3,185 s each on 16 vCPUs (Intel Xeon).", "r²SCAN+rVV10 single point of a slab in our DFT code, 3 runs (80 to 190 atoms): 124 to 956 s each on 16 vCPUs (Intel Xeon)."]}